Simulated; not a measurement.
{"formula": "V6InGe", "space_group": "Pm-3", "property": "orbital make-up of the electronic states", "method": {"name": "r²SCAN, with Löwdin's projections of the states", "program": "our DFT code", "known_error": "In our tests on 61 crystals, our DFT code and VASP agreed within 0.05 eV on a centre and 1 point on a share nine times in ten, but another choice of orbitals often changes a share by 10 to 60% of itself, and typically moves a centre by 0.1 eV, or by 0.3 for an early metal's d and 0.7 for a metal's p."}, "notes": ["Our DFT code projects the states on free atoms' orbitals, made orthogonal by Löwdin's method, and our own script averages over energy, so counts and shares are approximate.", "A shell's centre is the mean energy of the middle 80% of its filled states, over all its element's atoms, and its marks are the means around their 10% and 90% points. Its count includes its share of the bonds, so a formally empty shell has one too.", "Energies are from the Fermi level, and states are counted down to −17 eV. A shell may have gaps between its marks, so its centre is a mean and needn't be a level. Weight in a distant band can pull a mark far out, and the centre too.", "Densities of states are of both spins, and are converged to about 5%, except beside narrow peaks and in dips. Those at the Fermi level are averaged over about 0.1 eV, so beside a steep edge they take in its tail.", "The rest of the states lies in shells that aren't named, such as most elements' outer s, or in no orbital, as between the atoms. Most metals' empty p shells aren't projected on, so their neighbours' counts and shares take in part of that weight.", "These states are calculated without spin–orbit coupling, which would split In 5p.", "The remaining notes are on the crystal's structure and ground state.", "r²SCAN can give a metal moments that are too large, or that the real one lacks, and can choose the wrong order."], "caution": "The crystal's structure or ground state is in some doubt; see the notes after the results.", "values": {"filled_shells": {"V 3d": {"electrons_per_atom": 3.9, "centre_eV": -1.49, "lower_mark_eV": -3.4, "upper_mark_eV": -0.4}, "In 5s": {"electrons_per_atom": 1.2, "centre_eV": -6.85, "lower_mark_eV": -7.5, "upper_mark_eV": -4.0}, "In 5p": {"electrons_per_atom": 2.8, "centre_eV": -2.78, "lower_mark_eV": -4.8, "upper_mark_eV": -0.9}, "Ge 4s": {"electrons_per_atom": 1.4, "centre_eV": -9.47, "lower_mark_eV": -10.0, "upper_mark_eV": -6.3}, "Ge 4p": {"electrons_per_atom": 3.3, "centre_eV": -3.51, "lower_mark_eV": -4.9, "upper_mark_eV": -1.5}}, "states_at_the_fermi_level_per_eV_per_atom": 0.88, "mean_states_per_eV_per_atom_in_ranges_from_the_fermi_level": {"−1.5 to 0 eV": 1.17, "−0.3 to 0 eV": 0.82, "0 to 0.3 eV": 0.44, "0 to 1.5 eV": 0.74}, "shares_at_the_fermi_level_percent": {"V 3d": 84, "In 5p": 5, "Ge 4p": 2, "the rest": 8}, "states_at_the_fermi_level_per_eV_per_atom_of_its_element": {"V 3d": 0.99, "In 5s": 0.02, "In 5p": 0.33, "Ge 4s": 0.026, "Ge 4p": 0.16}}, "structure": {"cell": {"a": 4.916}, "sites": [["V", "6f", 0.258, 0, 0.5], ["In", "1a", 0, 0, 0], ["Ge", "1b", 0.5, 0.5, 0.5]], "relaxed_in": "r²SCAN", "starting_structure": "a guess, made by putting other elements into another crystal's structure, and relaxing or resizing it with learned potentials"}, "ground_state": {"method": "r²SCAN", "program": "our DFT code", "energy_above_hull_meV_per_atom": 67, "magnetic_order": "antiferromagnetic"}, "notes_on_the_results": {"notes": ["Within 1.5 eV of the Fermi level the density of states, per eV and atom and averaged over about 0.1 eV, is highest (1.78) at the lower end of that range. Within 1.5 eV of the Fermi level it is lowest (0.22) at +0.25 eV.", "The remaining notes are on the crystal's structure and ground state.", "In its magnetic order, a distortion strains the crystal by up to 0.5% and shifts atoms by up to 0.05 Å, which is averaged out in the structure that is given."]}, "run_times": {"this_property": ["Our DFT code, r²SCAN single point with density of states (8 atoms, 7×7×7 k-mesh, 14×14×14 k-mesh for the density of states, spin-polarised): 52 s on 16 vCPUs (AMD EPYC)."]}}